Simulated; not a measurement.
{"formula": "ZnSb2", "space_group": "P2_1/c", "property": "Seebeck coefficient against doping and temperature", "of": {"carriers": "electrons"}, "method": {"name": "Boltzmann equation at a constant relaxation time, on HSE06's bands with spin–orbit coupling, as our own script fitted them to its levels and r²SCAN's", "program": "The DFT code and BoltzTraP2 26.3.1", "known_error": "In our tests on 16 doped crystals with gaps under 1 eV in r²SCAN, it missed 66 measured coefficients by 20 μV/K in the median, and nine in ten by under 70. Our checks add no k-points between the lines that a note describes, so a value can occasionally be off by several times what they show, above all where many bands cross near an edge, as in a supercell."}, "notes": ["Each mass is that of one parabolic band with as many electrons and the same conductivity or Seebeck coefficient. Those are of the electrons alone, and count the undoped crystal's own among them.", "The values without an axis are for grains of all orientations side by side. In so low a symmetry the axes are the conductivity's principal ones, which are found anew at each doping and temperature.", "While one sign of carrier conducts, the coefficient depends on how the relaxation time changes with energy, and not on its length. The second set of values has scattering in proportion to the density of states, which in doped crystals missed measurements by more, nearly always falling short, and sometimes had the wrong sign.", "Doping only moves the Fermi level in the static crystal's bands, which is crude at 10²¹ per cm³. Phonon drag and polarons are left out, and whether the crystal can be so doped or so heated isn't calculated.", "The remaining notes are on the crystal's structure and ground state.", "Without spin–orbit coupling, a narrow gap in r²SCAN+rVV10 of a compound of Sb, Te, Hg or Tl can be too wide as well as too narrow."], "caution": "Some of these results are doubtful; see the notes after them.", "structure": {"cell": {"a": 10.102, "b": 8.443, "c": 8.788, "beta": 102.55}, "sites": [["Zn", "4e", 0.0888, 0.2488, 0.397], ["Zn", "4e", 0.3857, 0.5993, 0.7217], ["Sb", "4e", 0.0509, 0.7461, 0.3879], ["Sb", "4e", 0.241, 0.5065, 0.9247], ["Sb", "4e", 0.2441, 0.5024, 0.4458], ["Sb", "4e", 0.398, 0.5849, 0.2235]], "relaxed_in": "r²SCAN+rVV10", "starting_structure": "a guess, made by putting other elements into another crystal's structure, and relaxing or resizing it with learned potentials"}, "values": {"net_doping_per_cm3": [1e+18, 1e+19, 1e+20, 1e+21], "seebeck_coefficient_microvolt_per_K": {"300 K": [-376, -218, -119, -30], "600 K": [-556, -364, -198, -59], "900 K": [-420, -432, -248, -85]}, "seebeck_coefficient_with_scattering_by_density_of_states_microvolt_per_K": {"300 K": [-238, -68, -19, -14], "600 K": [-389, -200, -68, -29], "900 K": [-315, -288, -126, -42]}, "seebeck_coefficient_by_axis_microvolt_per_K": {"best conducting": {"300 K": [-390, -233, -130, -31], "600 K": [-572, -380, -210, -58], "900 K": [-420, -441, -255, -81]}, "second": {"300 K": [-356, -197, -100, -17], "600 K": [-523, -332, -170, -51], "900 K": [-354, -404, -225, -88]}, "third": {"300 K": [-354, -192, -87, -38], "600 K": [-518, -327, -169, -78], "900 K": [-537, -414, -236, -111]}}, "conductivity_over_relaxation_time_1e18_per_ohm_m_s": {"300 K": [0.13, 1.1, 8.0, 51], "600 K": [0.083, 0.81, 7.1, 48], "900 K": [0.09, 0.65, 6.1, 44]}, "conductivity_over_relaxation_time_by_axis_1e18_per_ohm_m_s": {"best conducting": {"300 K": [0.22, 2.0, 16, 120], "600 K": [0.17, 1.6, 15, 110], "900 K": [0.19, 1.4, 13, 100]}, "second": {"300 K": [0.09, 0.75, 4.5, 18], "600 K": [0.048, 0.46, 3.6, 17], "900 K": [0.047, 0.33, 2.9, 17]}, "third": {"300 K": [0.065, 0.55, 3.0, 14], "600 K": [0.033, 0.32, 2.4, 14], "900 K": [0.028, 0.22, 2.0, 14]}}, "undoped_seebeck_coefficient_microvolt_per_K": {"600 K": 53, "900 K": 43}, "undoped_seebeck_coefficient_with_scattering_by_density_of_states_microvolt_per_K": {"600 K": -141, "900 K": 54}, "undoped_seebeck_coefficient_by_axis_microvolt_per_K": {"best conducting": {"600 K": 104, "900 K": 56}, "second": {"600 K": 106, "900 K": 126}, "third": {"600 K": -594, "900 K": -336}}, "undoped_conductivity_over_relaxation_time_1e18_per_ohm_m_s": {"600 K": 0.0024, "900 K": 0.064}, "undoped_conductivity_over_relaxation_time_by_axis_1e18_per_ohm_m_s": {"best conducting": {"600 K": 0.0051, "900 K": 0.14}, "second": {"600 K": 0.0015, "900 K": 0.037}, "third": {"600 K": 0.00052, "900 K": 0.013}}, "undoped_carriers_of_each_sign_per_cm3": {"600 K": 1.3e+16, "900 K": 4.3e+17}, "fermi_level_above_the_conduction_band_bottom_eV": {"300 K": [-0.03, 0.04, 0.14, 0.34], "600 K": [-0.16, -0.04, 0.1, 0.33], "900 K": [-0.32, -0.15, 0.04, 0.31]}, "conductivity_mass_in_electron_masses": {"300 K": [0.23, 0.26, 0.35, 0.55], "600 K": [0.34, 0.35, 0.4, 0.59], "900 K": [0.43, 0.43, 0.46, 0.64]}, "seebeck_mass_in_electron_masses": {"300 K": [0.4, 0.52, 0.96, 0.99], "600 K": [0.81, 0.85, 1.0, 1.0], "900 K": [0.98, 0.98, 1.0, 0.99]}, "highest_power_factor_over_relaxation_time_1e10_W_per_m_K2_s": {"300 K": 13, "600 K": 32, "900 K": 46}, "doping_at_that_power_factor_per_cm3": {"300 K": 2e+20, "600 K": 3e+20, "900 K": 3e+20}, "seebeck_coefficient_at_that_power_factor_microvolt_per_K": {"300 K": -94, "600 K": -141, "900 K": -163}, "with_a_coefficient_of_at_least_100_microvolt_per_K": {"highest_power_factor_over_relaxation_time_1e10_W_per_m_K2_s": {"300 K": 13}, "doping_at_that_power_factor_per_cm3": {"300 K": 2e+20}, "seebeck_coefficient_at_that_power_factor_microvolt_per_K": {"300 K": -101}}, "gap_of_these_bands_eV": 0.8}, "ground_state": {"method": "r²SCAN+rVV10", "program": "dft", "energy_above_hull_meV_per_atom": 0, "magnetic_order": "none"}, "notes_on_the_results": {"notes": ["The bands are r²SCAN's, corrected by a fit to HSE06's own levels at 34 k-points. Near the edges the fit misses a point that is left out of it by about 6 meV, on average.", "The bands have a gap of 0.80 eV, against a gap of 0.52 eV in r²SCAN with spin–orbit coupling. HSE06 was made self-consistent on a thin k-mesh, which can widen a narrow gap by about 0.05 eV.", "Within 0.3 eV of their bottom, the conduction bands have minima at Γ (one valley), at the zone-boundary point k = (0.5, 0.5, 0) (one valley, shared by 2 bands, 0.06 eV higher), at the zone-boundary point k = (0.5, 0, 0) (one valley, 0.17 eV higher), at the zone-boundary point k = (0.5, 0, 0) (one valley, 0.23 eV higher) and further off at other points. Here k is in the reciprocal axes of the conventional cell. Valleys with a barrier of under 15 meV between them count as one. Where two bands cross, the interpolation can make the crossing look like a valley.", "The sums count the calculated bands' states within 1.2 eV of the band edges, with BoltzTraP2's limit on the Fermi function's argument (fd._FD_XMAX) set to 60. For the second set, our script finds the mean squared velocity at each energy in bins of 0.005 meV, on up to eight randomly shifted k-meshes.", "BoltzTraP2 interpolated the bands from 949 k-points that symmetry leaves distinct, and misses further points near the edges by about 1 meV. The crystal's lattice planes lie up to 9.9 Å apart, so each k-point near a band edge was put on a line of 16 across the zone, at right angles to those planes. As a check, the sums were repeated with lines of half as many, and with a Fourier series that is smoother from one line to the next, each time with other random shifts. That changes the given tables of Seebeck coefficients and conductivities by 4% or less, with a coefficient's size taken as at least 86 μV/K and at most 500.", "The undoped crystal's own electrons and holes change the coefficient by 10 μV/K or more up to 10¹⁸ per cm³ at 900 K, and the second set's often at heavier doping and lower temperature too. Those values hang on the gap, and on giving electrons and holes the same relaxation time.", "The undoped values hang on the gap, and the coefficient above all on the assumption that electrons and holes have the same relaxation time. At 600 K the two sets disagree even in its sign, so the bands alone don't settle it. At 600 K they hold only for a perfect crystal, since a real one's defects can outnumber so few carriers. At 300 K so few carriers cross the gap that they aren't given.", "The highest power factor is sought among the dopings of 10¹⁷ to 10²¹ per cm³ that give the coefficient the carriers' own sign, and leave the Fermi level within 0.5 eV of the gap. At 300 K its coefficient is under 100 μV/K in size, so the carriers' own conduction of heat would leave a poor thermoelectric."]}, "run_times": {"this_property": ["r²SCAN single point (24 atoms, 18 k-points): 25 s on 4 vCPUs (AMD EPYC).", "r²SCAN single point (24 atoms, 60 k-points): 13 s on 16 vCPUs (AMD EPYC).", "r²SCAN single point with band energies, 3 runs (24 atoms, 36 k-points): from 15 s (bands at 8 k-points) to 45 s (bands at 76 k-points) on 16 vCPUs (AMD EPYC), summing to 91 s.", "r²SCAN+SOC single point with band energies, 11 runs (24 atoms, 30 k-points): from 23 s (bands at 4 k-points) to 2.6 min (bands at 36 k-points) on 16 vCPUs, summing to 13 min.", "Gaussian-process model of a hybrid's correction to the bands, 3 runs: 1 to 2 s each on 4 vCPUs (AMD EPYC), summing to 5 s.", "HSE06+SOC single point with band energies, 5 runs (24 atoms, 6 k-points, bands at 6 k-points, light settings): 5.2 to 6.6 min each on 32 vCPUs (Intel Xeon), summing to 29 min.", "r²SCAN+SOC single point with band energies, 15 runs (24 atoms, 30 k-points): from 1.9 min to 6.0 min (both of those: bands at 46 k-points) on 16 vCPUs (Intel Xeon), summing to 59 min.", "BoltzTraP2, band interpolation and Boltzmann transport, 3 runs (24 atoms, 15 bands): from 19 s (949 irreducible k-points) to 28 s (562 irreducible k-points) on 4 vCPUs (AMD EPYC), summing to 72 s.", "BoltzTraP2, band interpolation and search for valleys (24 atoms, 15 bands, 255 irreducible k-points): 8 s on 4 vCPUs (AMD EPYC).", "Together these used 35 vCPU-hours."]}}